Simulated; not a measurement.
{"formula": "PtNb8S20", "space_group": "C2/m", "property": "Bader charges", "method": {"name": "r²SCAN+rVV10, with Bader's analysis of the density", "program": "our DFT code", "known_error": "In our tests on over 100 crystals, our DFT code's and VASP's mean charges of an element differed by 0.01 e in the median, and by about 0.3 e at most, in perchlorates, where our DFT code's match a calculation with all the electrons."}, "notes": ["Sites are numbered by element in the order of the structure's list, and are given only where an element's atoms differ by 0.05 e or more.", "A Bader charge is not an oxidation state: in a salt it's usually smaller, and in an alloy it also counts how the atoms share the space.", "Our own script averages the atoms' charges, and gives any maximum of the density on a bond between two like atoms of a non-metal or metalloid to those atoms.", "Electrons between the atoms, as in an electride, count as an atom's unless the density has a maximum there.", "The values leave out spin–orbit coupling."], "caution": "The crystal's structure or ground state is in some doubt; see the notes after the results.", "values": {"mean_charges_e": {"Pt": 0.15, "Nb": 1.8, "S": -0.73}, "charges_of_unlike_sites_e": {"Nb1": 1.7, "Nb2": 1.83, "Nb3": 1.86, "Nb4": 1.81, "S1": -0.67, "S2": -0.37, "S3": -0.37, "S4": -0.64, "S5": -0.9, "S6": -0.93, "S7": -0.82, "S8": -0.86, "S9": -0.83, "S10": -0.9}, "mean_basin_volumes_Å3": {"Pt": 18.9, "Nb": 12.2, "S": 22.9}}, "structure": {"cell": {"a": 19.456, "b": 3.333, "c": 18.596, "beta": 107.38}, "sites": [["Pt", "2a", 0, 0, 0], ["Nb", "4i", 0.1726, 0, 0.8101], ["Nb", "4i", 0.2267, 0, 0.2789], ["Nb", "4i", 0.3468, 0, 0.558], ["Nb", "4i", 0.4207, 0, 0.0937], ["S", "4i", 0.0189, 0, 0.1306], ["S", "4i", 0.0528, 0, 0.3939], ["S", "4i", 0.0959, 0, 0.5092], ["S", "4i", 0.1212, 0, 0.0081], ["S", "4i", 0.1734, 0, 0.6772], ["S", "4i", 0.245, 0, 0.4281], ["S", "4i", 0.3028, 0, 0.825], ["S", "4i", 0.2929, 0, 0.0874], ["S", "4i", 0.3614, 0, 0.6988], ["S", "4i", 0.427, 0, 0.2294]], "relaxed_in": "r²SCAN+rVV10", "starting_structure": "a guess, made by putting other elements into another crystal's structure, and relaxing or resizing it with learned potentials"}, "ground_state": {"method": "r²SCAN+rVV10", "program": "our DFT code", "energy_above_hull_meV_per_atom": 0, "magnetic_order": "antiferromagnetic", "kind_of_order_is_decided_in_this_method": false}, "notes_on_the_results": {"notes": ["The remaining notes are on the crystal's structure and ground state.", "The magnetic order is undecided, since the lowest states are too close to rank with confidence. DFT often gives a metal weak moments that the real one lacks, so this one's may not be real."]}, "run_times": {"this_property": ["Our DFT code, r²SCAN+rVV10 single point with Bader charges (58 atoms, 160 k-points, spin-polarised): 23 min on 16 vCPUs (AMD EPYC)."]}}